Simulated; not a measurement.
{"formula": "La3Pt2AuIn3", "space_group": "P-62m", "property": "Bader charges", "method": {"name": "r²SCAN, with Bader's analysis of the density", "program": "our DFT code", "known_error": "In our tests on over 100 crystals, our DFT code's and VASP's mean charges of an element differed by 0.01 e in the median, and by about 0.3 e at most, in perchlorates, where our DFT code's match a calculation with all the electrons."}, "notes": ["A Bader charge is not an oxidation state: in a salt it's usually smaller, and in an alloy it also counts how the atoms share the space.", "Our own script averages the atoms' charges, and gives any maximum of the density on a bond between two like atoms of a non-metal or metalloid to those atoms.", "Electrons between the atoms, as in an electride, count as an atom's unless the density has a maximum there.", "The values leave out spin–orbit coupling."], "structure": {"cell": {"a": 7.845, "c": 4.129}, "sites": [["La", "3f", 0.4169, 0, 0], ["Pt", "2d", "1/3", "2/3", 0.5], ["Au", "1a", 0, 0, 0], ["In", "3g", 0.7458, 0, 0.5]], "relaxed_in": "r²SCAN", "starting_structure": "a guess, made by putting other elements into another crystal's structure, and relaxing or resizing it with learned potentials"}, "values": {"mean_charges_e": {"La": 1.51, "Pt": -1.64, "Au": -1.3, "In": 0.02}, "mean_basin_volumes_Å3": {"La": 22.0, "Pt": 28.8, "Au": 26.4, "In": 23.3}}, "ground_state": {"method": "r²SCAN", "program": "our DFT code", "energy_above_hull_meV_per_atom": 0, "magnetic_order": "none"}, "run_times": {"this_property": ["Our DFT code, r²SCAN single point with Bader charges (9 atoms, 588 k-points): 43 s on 4 vCPUs (AMD EPYC)."]}}